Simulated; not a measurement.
{"series": "Wet etching by HF₂⁻, with 3 further water molecules: Ge(OH)–GeH₃, with SiH₃ or GeH₃ on the centre", "what_changes": "the number of GeH₃ groups on the centre", "about": "These values are gathered from the members' own records, and the series may have further members that aren't given here. A pair of members is compared in the methods that have both. The methods disagree on it if two put it in opposite orders, each by more than any stated margin, and it's otherwise too close to tell if one is within that margin. Signs are counted likewise. A percentage is null where the mean size is within the margin. Agreement between methods doesn't show that they're right.", "quantities": [{"quantity": "the free-energy barrier at 25 °C, in kJ/mol, as the largest rise from the separate reactants, their complex or an intermediate", "methods_and_checks": ["Each cluster is a free molecule, whose name gives the bond that breaks after a dash, or as atoms 1 and 2 of its SMILES, and one step's rate isn't a film's etch rate. The functionals' values are def2-TZVPD single points by PySCF 2.15.1, in SMD water unless another continuum is named, on B3LYP-D4's structures, which a learned potential proposed, and with B3LYP-D4's vibrations. Any CCSD(T) is Psi4 1.11's DLPNO, with MP2's correction to the basis limit and ωB97M-V's solvation. The separate reactants are the cluster alone, and the etchant with its waters, each at 1 mol/L but for water, which is pure. Every method's barrier is along the path whose top is the lowest found by ωB97M-V, though it may start from a minimum beside that path, and every method's highest free energy is on that same path, which needn't be the lowest by the other methods. These calculations missed their check against measurements. ωB97M-V's barriers are 13 kJ/mol (17%) off on average for molecules in water, and order 49 of 53 clearly different pairs rightly, but its differences are about as far off as the measured ones are large. Against films' etch rates it's 27 kJ/mol (30%) off for Si, Ge and their compounds, and 44 (54%) too low for metals' oxides. It orders only 24 of 35 clear pairs of films rightly, and wrongly makes nitride faster than silica in dilute HF, and Ge slower than Si in H₂O₂."], "members": [{"member": "Ge(SiH₃)₂(OH)–GeH₃", "note": "Direct. Its record lists a doubt.", "ωB97M-V": 135.6, "PBE0-D3(BJ)": 137.8, "r²SCAN-D4": 128.2, "LC-ωPBE-D3(BJ)": 157.1, "ωB97M-V in C-PCM": 133.3}, {"member": "Ge(GeH₃)(SiH₃)(OH)–GeH₃", "note": "Direct.", "ωB97M-V": 147.0, "PBE0-D3(BJ)": 157.7, "r²SCAN-D4": 136.5, "LC-ωPBE-D3(BJ)": 172.8, "ωB97M-V in C-PCM": 155.3}, {"member": "Ge(GeH₃)₂(OH)–GeH₃", "note": "Direct.", "ωB97M-V": 145.1, "PBE0-D3(BJ)": 139.7, "r²SCAN-D4": 122.6, "LC-ωPBE-D3(BJ)": 157.1, "ωB97M-V in C-PCM": 138.2}], "agreement": {"margin": 4.0, "all methods": {"on_each_member's_sign": {"agree": 3, "disagree": 0}, "on_each_pair's_order": {"agree": 1, "disagree": 1, "too_close_to_tell": 1}}, "PBE0-D3(BJ) against ωB97M-V": {"on_each_member's_sign": {"agree": 3, "disagree": 0}, "on_each_pair's_order": {"agree": 1, "disagree": 0, "too_close_to_tell": 2}, "mean_difference": 2.5, "mean_absolute_difference_as_percent_of_the_mean_size": 4.3, "mean_absolute_difference_in_changes_between_members_as_percent_of_their_mean_size": 141.2}, "r²SCAN-D4 against ωB97M-V": {"on_each_member's_sign": {"agree": 3, "disagree": 0}, "on_each_pair's_order": {"agree": 1, "disagree": 1, "too_close_to_tell": 1}, "mean_difference": -13.5, "mean_absolute_difference_as_percent_of_the_mean_size": 9.4, "mean_absolute_difference_in_changes_between_members_as_percent_of_their_mean_size": 132.5}, "LC-ωPBE-D3(BJ) against ωB97M-V": {"on_each_member's_sign": {"agree": 3, "disagree": 0}, "on_each_pair's_order": {"agree": 1, "disagree": 0, "too_close_to_tell": 2}, "mean_difference": 19.8, "mean_absolute_difference_as_percent_of_the_mean_size": 13.9, "mean_absolute_difference_in_changes_between_members_as_percent_of_their_mean_size": 121.1}, "ωB97M-V in C-PCM against ωB97M-V": {"on_each_member's_sign": {"agree": 3, "disagree": 0}, "on_each_pair's_order": {"agree": 2, "disagree": 0, "too_close_to_tell": 1}, "mean_difference": -0.3, "mean_absolute_difference_as_percent_of_the_mean_size": 4.1, "mean_absolute_difference_in_changes_between_members_as_percent_of_their_mean_size": 133.3}}}, {"quantity": "the path's highest free energy above the separate reactants at 25 °C, in kJ/mol", "methods_and_checks": ["Each cluster is a free molecule, whose name gives the bond that breaks after a dash, or as atoms 1 and 2 of its SMILES, and one step's rate isn't a film's etch rate. The functionals' values are def2-TZVPD single points by PySCF 2.15.1, in SMD water unless another continuum is named, on B3LYP-D4's structures, which a learned potential proposed, and with B3LYP-D4's vibrations. Any CCSD(T) is Psi4 1.11's DLPNO, with MP2's correction to the basis limit and ωB97M-V's solvation. The separate reactants are the cluster alone, and the etchant with its waters, each at 1 mol/L but for water, which is pure. Every method's barrier is along the path whose top is the lowest found by ωB97M-V, though it may start from a minimum beside that path, and every method's highest free energy is on that same path, which needn't be the lowest by the other methods. These calculations missed their check against measurements. ωB97M-V's barriers are 13 kJ/mol (17%) off on average for molecules in water, and order 49 of 53 clearly different pairs rightly, but its differences are about as far off as the measured ones are large. Against films' etch rates it's 27 kJ/mol (30%) off for Si, Ge and their compounds, and 44 (54%) too low for metals' oxides. It orders only 24 of 35 clear pairs of films rightly, and wrongly makes nitride faster than silica in dilute HF, and Ge slower than Si in H₂O₂."], "members": [{"member": "Ge(SiH₃)₂(OH)–GeH₃", "ωB97M-V": 135.6, "PBE0-D3(BJ)": 137.8, "r²SCAN-D4": 128.2, "LC-ωPBE-D3(BJ)": 157.1, "ωB97M-V in C-PCM": 133.3}, {"member": "Ge(GeH₃)(SiH₃)(OH)–GeH₃", "ωB97M-V": 147.0, "PBE0-D3(BJ)": 157.7, "r²SCAN-D4": 136.5, "LC-ωPBE-D3(BJ)": 172.8, "ωB97M-V in C-PCM": 155.3}, {"member": "Ge(GeH₃)₂(OH)–GeH₃", "ωB97M-V": 145.1, "PBE0-D3(BJ)": 139.7, "r²SCAN-D4": 122.6, "LC-ωPBE-D3(BJ)": 157.1, "ωB97M-V in C-PCM": 138.2}], "agreement": {"margin": 4.0, "all methods": {"on_each_member's_sign": {"agree": 3, "disagree": 0}, "on_each_pair's_order": {"agree": 1, "disagree": 1, "too_close_to_tell": 1}}, "PBE0-D3(BJ) against ωB97M-V": {"on_each_member's_sign": {"agree": 3, "disagree": 0}, "on_each_pair's_order": {"agree": 1, "disagree": 0, "too_close_to_tell": 2}, "mean_difference": 2.5, "mean_absolute_difference_as_percent_of_the_mean_size": 4.3, "mean_absolute_difference_in_changes_between_members_as_percent_of_their_mean_size": 141.2}, "r²SCAN-D4 against ωB97M-V": {"on_each_member's_sign": {"agree": 3, "disagree": 0}, "on_each_pair's_order": {"agree": 1, "disagree": 1, "too_close_to_tell": 1}, "mean_difference": -13.5, "mean_absolute_difference_as_percent_of_the_mean_size": 9.4, "mean_absolute_difference_in_changes_between_members_as_percent_of_their_mean_size": 132.5}, "LC-ωPBE-D3(BJ) against ωB97M-V": {"on_each_member's_sign": {"agree": 3, "disagree": 0}, "on_each_pair's_order": {"agree": 1, "disagree": 0, "too_close_to_tell": 2}, "mean_difference": 19.8, "mean_absolute_difference_as_percent_of_the_mean_size": 13.9, "mean_absolute_difference_in_changes_between_members_as_percent_of_their_mean_size": 121.1}, "ωB97M-V in C-PCM against ωB97M-V": {"on_each_member's_sign": {"agree": 3, "disagree": 0}, "on_each_pair's_order": {"agree": 2, "disagree": 0, "too_close_to_tell": 1}, "mean_difference": -0.3, "mean_absolute_difference_as_percent_of_the_mean_size": 4.1, "mean_absolute_difference_in_changes_between_members_as_percent_of_their_mean_size": 133.3}}}]}